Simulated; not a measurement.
{"formula": "SrSnSe2", "space_group": "P2_1/c", "property": "effective masses", "method": {"name": "r²SCAN+rVV10 without spin–orbit coupling or phonons, as the bare bands' conductivity masses, averaged over each edge's carriers at 300 K", "program": "The DFT code and BoltzTraP2 26.3.1", "known_error": "In our tests against HSE06 with spin–orbit coupling, r²SCAN's mean masses were 8% off for the electrons of 12 semiconductors and 13% off for the holes of nine, which were mostly too light."}, "notes": ["A carrier's mass is the harmonic mean over directions.", "The distance to the next band is the least at one k-point, among the states within 0.1 eV of the edge.", "Spin–orbit coupling on its heavy atoms can change the masses markedly.", "Coordinates of k are in the reciprocal axes of the conventional cell.", "The remaining notes are on the crystal's structure and ground state.", "The gap in r²SCAN+rVV10 is typically 20 to 30% too narrow, by our tests."], "structure": {"cell": {"a": 6.181, "b": 12.275, "c": 6.206, "beta": 94.65}, "sites": [["Sr", "4e", 0.0344, 0.1242, 0.2638], ["Sn", "4e", 0.4795, 0.63, 0.7103], ["Se", "4e", 0.0774, 0.1235, 0.7674], ["Se", "4e", 0.462, 0.6478, 0.1529]], "relaxed_in": "r²SCAN+rVV10", "starting_structure": "a guess, made by putting other elements into a known structure and scaling its cell"}, "values": {"electron_mass_mₑ": 0.29, "electron_masses_by_direction_mₑ": {"along b": 0.17, "normal to the ab plane": 0.29, "along a": 0.91}, "electron_density_of_states_mass_mₑ": 0.86, "effective_density_of_conduction_states_at_300_K_per_cm3": 2e+19, "conduction_bottom_at": "near k = (0.4, 0, 0.4)", "distance_to_the_next_conduction_band_eV": 0.09, "hole_mass_mₑ": 0.28, "hole_masses_by_direction_mₑ": {"at 2° from c": 0.24, "along b": 0.29, "at 2° from the normal to the bc plane": 0.32}, "hole_density_of_states_mass_mₑ": 0.41, "effective_density_of_valence_states_at_300_K_per_cm3": 6.6e+18, "valence_top_at": "near k = (0.48, 0, −0.37)", "distance_to_the_next_valence_band_eV": 0.18}, "ground_state": {"method": "r²SCAN+rVV10", "program": "dft", "energy_above_hull_meV_per_atom": 9, "magnetic_order": "none"}, "run_times": {"this_property": ["r²SCAN+rVV10 single point with band energies, 6 runs (16 atoms, 18 k-points): from 10 s (bands at 44 k-points) to 38 s (bands at 320 k-points) on 16 vCPUs (AMD EPYC), summing to 2.4 min.", "r²SCAN+rVV10 single point with band energies (16 atoms, 18 k-points, bands at 1 k-point): 14 s on 4 vCPUs (Intel Xeon).", "BoltzTraP2, band interpolation and Boltzmann transport (16 atoms, 10 bands, 726 irreducible k-points): 24 s on 4 vCPUs (AMD EPYC).", "Together these used 40 vCPU-minutes."]}}